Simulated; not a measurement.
{"formula": "Ca2Sc3S6", "space_group": "C2/m", "property": "orbital make-up of the electronic states", "method": {"name": "r²SCAN, with Löwdin's projections of the states", "program": "our DFT code", "known_error": "In our tests on 61 crystals, our DFT code and VASP agreed within 0.05 eV on a centre and 1 point on a share nine times in ten, but another choice of orbitals often changes a share by 10 to 60% of itself, and typically moves a centre by 0.1 eV, or by 0.3 for an early metal's d and 0.7 for a metal's p."}, "notes": ["Our DFT code projects the states on free atoms' orbitals, made orthogonal by Löwdin's method, and our own script averages over energy, so counts and shares are approximate.", "A shell's centre is the mean energy of the middle 80% of its filled states, over all its element's atoms, and its marks are the means around their 10% and 90% points. Its count includes its share of the bonds, so a formally empty shell has one too.", "Energies are from the Fermi level, and states are counted down to −17 eV. A shell may have gaps between its marks, so its centre is a mean and needn't be a level. Weight in a distant band can pull a mark far out, and the centre too.", "Densities of states are of both spins, and are converged to about 5%, except beside narrow peaks and in dips. Those at the Fermi level are averaged over about 0.1 eV, so beside a steep edge they take in its tail.", "The rest of the states lies in shells that aren't named, such as most elements' outer s, or in no orbital, as between the atoms. Most metals' empty p shells aren't projected on, so their neighbours' counts and shares take in part of that weight.", "The empty d shell of Ca is projected on for the shares, and not for the counts.", "The d shells of Ca and Sc are wide enough to take in part of the neighbours' states, so their weight in the filled states and at the Fermi level can be too high."], "structure": {"cell": {"a": 6.497, "b": 11.248, "c": 6.809, "beta": 108.51}, "sites": [["Ca", "4g", 0, 0.167, 0], ["Sc", "2c", 0, 0, 0.5], ["Sc", "4h", 0, 0.3346, 0.5], ["S", "4i", 0.256, 0, 0.2739], ["S", "8j", 0.2406, 0.1677, 0.7255]], "relaxed_in": "r²SCAN", "starting_structure": "a guess, made by putting other elements into another crystal's structure, and relaxing or resizing it with learned potentials"}, "values": {"filled_shells": {"Sc 3d": {"electrons_per_atom": 1.7, "centre_eV": null, "lower_mark_eV": null, "upper_mark_eV": -0.8}, "S 3p": {"electrons_per_atom": 5.0, "centre_eV": -4.44, "lower_mark_eV": -5.7, "upper_mark_eV": -3.3}}, "states_at_the_fermi_level_per_eV_per_atom": 0.3, "mean_states_per_eV_per_atom_in_ranges_from_the_fermi_level": {"−1.5 to 0 eV": 0.061, "−0.3 to 0 eV": 0.22, "0 to 0.3 eV": 0.41, "0 to 1.5 eV": 0.62}, "shares_at_the_fermi_level_percent": {"Sc 3d": 73, "Ca 3d": 13, "S 3p": 7, "the rest": 6}, "states_at_the_fermi_level_per_eV_per_atom_of_its_element": {"Ca 3d": 0.21, "Sc 3d": 0.8, "S 3p": 0.039}}, "ground_state": {"method": "r²SCAN", "program": "our DFT code", "energy_above_hull_meV_per_atom": 10, "magnetic_order": "none"}, "notes_on_the_results": {"notes": ["Part of Sc 3d lies far down, among the s bands, which pull its lower mark down to −10.5 eV, and can pull its centre too, which comes out at −4.40 eV, so neither is given as a value.", "Within 1.5 eV of the Fermi level the density of states, per eV and atom and averaged over about 0.1 eV, is highest (0.95) at the upper end of that range. Unaveraged, it is under 0.002, as in a gap or a very light band, from about −2.43 to −0.58 eV."]}, "run_times": {"this_property": ["Our DFT code, r²SCAN single point with density of states, 2 runs (11 atoms, 294 k-points, 1,440-point k-mesh for the density of states): 36 to 38 s each on 16 vCPUs (AMD EPYC).", "Of these, the runs added for the analysis of the shells (methods run: r²SCAN) used 10 vCPU-minutes.", "Of these, the runs added for the analysis of the Fermi level (methods run: r²SCAN) used 9.6 vCPU-minutes.", "A calculation may also rest on runs that weren't added for it."]}}